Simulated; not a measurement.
{"formula": "Zr2Rh5Si", "space_group": "Pbam", "property": "plasma frequency and Fermi velocity", "method": {"name": "r²SCAN", "program": "The DFT code and BoltzTraP2 26.3.1", "known_error": "In our tests on 28 metals, its plasma frequencies missed the measured ones by 13% in the median and were mostly too high, most of all in the magnets Fe and FeSn, at 1.7 and 2.6 times the measured."}, "notes": ["BoltzTraP2 interpolated the bands from 396 irreducible k-points. The sums over the Fermi surface are at 300 K, without spin–orbit coupling. The plasma frequency is Drude's, unscreened. All electrons are taken to have one mean free path λ, which isn't calculated. Correlations that make electrons heavier are left out."], "values": {"plasma_frequency_eV": 2.69, "rms_fermi_velocity_1e5_m_per_s": 3.09, "resistivity_times_mean_free_path_1e-16_ohm_m2": 22.4, "lowest_plasma_frequency_eV": 2.16, "highest_plasma_frequency_eV": 3.29, "resistivity_times_mean_free_path_along_best_axis_1e-16_ohm_m2": 14.7, "resistivity_times_mean_free_path_along_worst_axis_1e-16_ohm_m2": 37.0}, "structure": {"cell": {"a": 5.543, "b": 10.829, "c": 3.999}, "sites": [["Zr", "4g", 0.1789, 0.1406, 0], ["Rh", "2b", 0, 0, 0.5], ["Rh", "4g", 0.1816, 0.3972, 0], ["Rh", "4h", 0.0681, 0.7417, 0.5], ["Si", "2d", 0, 0.5, 0.5]], "relaxed_in": "r²SCAN", "starting_structure": "a guess, made by putting other elements into another crystal's structure, and relaxing or resizing it with learned potentials"}, "ground_state": {"method": "r²SCAN", "program": "dft", "energy_above_hull_meV_per_atom": 0, "magnetic_order": "none"}, "notes_on_the_results": {"notes": ["The plasma frequency is 3.29 eV along a, 2.51 along c and 2.16 along b, with a root mean square of 2.69. On their own k-mesh, these sums have 0.43 states per eV and atom at the Fermi level.", "The resistivity times λ is 14.7 × 10⁻¹⁶ Ω m² along a, 25.6 along c and 37.0 along b, with a harmonic mean of 22.4."]}, "run_times": {"this_property": ["r²SCAN single point with band energies, 5 runs (16 atoms, 180 k-points): from 12 s (bands at 64 k-points) to 37 s (bands at 320 k-points) on 16 vCPUs (AMD EPYC), summing to 2.1 min.", "BoltzTraP2, band interpolation and Boltzmann transport, 3 runs (16 atoms): from 2 s (6 bands, 64 irreducible k-points) to 3 s (6 bands, 396 irreducible k-points) on 4 vCPUs (Intel Xeon), summing to 8 s.", "Together these used 34 vCPU-minutes."]}}